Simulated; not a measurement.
{"formula": "Cd(NO3)(OH)", "space_group": "P2_1/c", "property": "Bader charges", "method": {"name": "r²SCAN, with Bader's analysis of the density", "program": "our DFT code", "known_error": "In our tests on over 100 crystals, our DFT code's and VASP's mean charges of an element differed by 0.01 e in the median, and by about 0.3 e at most, in perchlorates, where our DFT code's match a calculation with all the electrons."}, "notes": ["Sites are numbered by element in the order of the structure's list, and are given only where an element's atoms differ by 0.05 e or more.", "A Bader charge is not an oxidation state: in a salt it's usually smaller, and in an alloy it also counts how the atoms share the space.", "Our own script averages the atoms' charges, and gives any maximum of the density on a bond between two like atoms of a non-metal or metalloid to those atoms.", "The remaining notes are on the crystal's structure and ground state.", "The gap in r²SCAN is typically 20 to 30% too narrow, by our tests."], "structure": {"cell": {"a": 6.289, "b": 7.104, "c": 7.632, "beta": 113.18}, "sites": [["Cd", "4e", -0.0024, 0.1866, 0.1425], ["N", "4e", 0.4233, 0.643, 0.105], ["H", "4e", 0.2563, 0.1276, 0.9366], ["O", "4e", 0.088, 0.1236, 0.8864], ["O", "4e", 0.2305, 0.5738, 0.0845], ["O", "4e", 0.3949, 0.0692, 0.2835], ["O", "4e", 0.4265, 0.7141, 0.5089]], "relaxed_in": "r²SCAN", "starting_structure": "a guess, made by putting other elements into another crystal's structure, and relaxing or resizing it with learned potentials"}, "values": {"mean_charges_e": {"Cd": 1.4, "N": 0.89, "H": 0.61, "O": -0.73}, "charges_of_unlike_sites_e": {"O1": -1.21, "O2": -0.57, "O3": -0.55, "O4": -0.56}, "mean_basin_volumes_Å3": {"Cd": 15.4, "N": 5.4, "H": 1.9, "O": 13.9}}, "ground_state": {"method": "r²SCAN", "program": "our DFT code", "energy_above_hull_meV_per_atom": 0, "magnetic_order": "none"}, "run_times": {"this_property": ["Our DFT code, r²SCAN single point with Bader charges (28 atoms, 120 k-points): 46 s on 16 vCPUs (Intel Xeon)."]}}